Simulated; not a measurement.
{"material": "P4₂/mnm MgF₂(100) on I4/mmm CaO₂(001)", "family": "junctions of semiconductors and insulators", "design": {"substrate": "CaO2", "film": "MgF2", "fit": 1}, "method": "One abrupt interface between two stoichiometric slabs in vacuum, at 0 K, with the film strained to the substrate. Each crystal was relaxed beforehand in r²SCAN+rVV10 in VASP. The learned potential PET-MAD ranked its faces and endings, and with D3 chose the arrangement, and but for a ferromagnet set the film's thinning and inner displacements and each slab's far face, which DFT holds as they are. r²SCAN+rVV10 in our DFT code (PAW, 480 eV, dipole correction) relaxed up to 6 Å on each side of the interface, and the same atoms of each slab alone, for up to three pairs of endings. The values are those of the pair with the highest work of separation less what its two cuts cost in the potential. Band edges are those of the unstrained bulk crystals in HSE06, plus any spin–orbit shift from r²SCAN in VASP, lined up by the atoms' potentials in each slab's middle, and followed to the interface along any field there.", "check_against_measurements": {"summary": "The valence offsets were compared with published measurements on 103 pairs, whatever face was measured, and the conduction offsets on 40, many of them derived from measured gaps. They were 0.91 and 0.93 eV off (root mean square). Half of the valence offsets were within 0.38 eV, but 19 missed by over 1 eV, and the worst by 3.9 eV. Sorted afterwards, those with a face that is said to be made neutral by a partly filled plane, or with a warning of a field, did no better than predicting no change, and those with a gap of over 6 eV were about 1.2 eV off. The work and the dipole are unchecked. About a fifth of the library was added after this comparison: most of its magnets, ordered alloys and semimetals, every crystal of over 24 atoms, and those with Pr, Nd or a noble gas.", "properties": {"valence offset": {"bar": "missed, with a mean error in a change of 0.92 eV, against a bar of 0.35 and 1.76 for predicting no change", "least_change_taken_as_resolved": "0.95 eV"}, "conduction offset": {"bar": "missed, with a mean error in a change of 0.70 eV, against a bar of 0.35 and 1.42 for predicting no change", "least_change_taken_as_resolved": "0.95 eV"}}}, "known_limit": "Our DFT code often warns that a k-mesh, which is shifted off Γ, lacks the crystal's symmetry. For 107 bulk crystals with that warning, the HSE06 gaps were within 0.1 eV of VASP's. Its effect on the slabs is untested.", "warnings": ["Nothing tests whether the two crystals would react, or whether this interface could be grown. Other faces, endings or oxygen contents can give very different values."], "caution": "Some of these results are doubtful; see the notes after them.", "substrate": {"formula": "CaO2", "space_group": "I4/mmm", "lattice_lengths_A": [3.273, 3.273, 6.634], "face": "(001)", "cells_in_the_ending": 1, "outer_planes_before_relaxing": "O, Ca at 0.8 Å, O at 1.5 Å", "hse06_gap_eV": 5.11, "spin_orbit_coupling_included": false, "bare_ionisation_energy_eV": 6.44, "bare_electron_affinity_eV": 1.33}, "film": {"formula": "MgF2", "space_group": "P4_2/mnm", "lattice_lengths_A": [4.586, 4.586, 3.027], "face": "(100)", "cells_in_the_ending": 1, "outer_planes_before_relaxing": "F, Mg at 0.9 Å, F at 1.8 Å, F at 2.3 Å", "hse06_gap_eV": 9.63, "spin_orbit_coupling_included": false, "bare_ionisation_energy_eV": 11.53, "bare_electron_affinity_eV": 1.89}, "fit": "3 cells of MgF₂(100) on 4 of CaO₂(001), with [010] along [110], in 42.9 Å² and 144 atoms; the film is strained by +2.0% and +0.9% in the plane and −1.4% along its normal", "values": {"valence_offset_eV": -3.42, "conduction_offset_eV": 1.1, "work_of_separation_J_per_m2": 0.45, "shortest_distance_across_A": 2.11, "interface_dipole_eV": 1.67, "alignment": "straddling (type I), with the lower conduction edge in CaO₂ and the higher valence edge in CaO₂"}, "standard_errors": {}, "definitions": {"valence_offset_eV": "The film's valence edge less the substrate's.", "conduction_offset_eV": "The film's conduction edge less the substrate's.", "work_of_separation_J_per_m2": "The energy to part the interface into two relaxed slabs, with the film still strained.", "shortest_distance_across_A": "The shortest distance between an atom of the substrate and one of the film.", "interface_dipole_eV": "How far joining raises the film's levels against the substrate's, from where a common vacuum level puts them."}, "search": ["the learned potential PET-MAD, with D3's dispersion, relaxed 32 placings, and has a work of separation of 0.45 J/m² for this one", "CaO₂ ends, before relaxing and in one cell of its face, in O, Ca at 0.8 Å, O at 1.5 Å", "MgF₂ ends, before relaxing and in one cell of its face, in F, Mg at 0.9 Å, F at 1.8 Å, F at 2.3 Å"], "other_endings": [], "bonding": "shortest distance across 2.11 Å (Mg–O, the film's atom first); contacts within 1.17 times their covalent radii and 0.7 Å of both atoms' shortest: Mg–O 4.7 per nm² at 2.11–2.24 Å, F–Ca 7.0 per nm² at 2.22–2.48 Å", "structure": {"cell_A": [[3.273, 3.273, 0.0], [-6.546, 6.546, 0.0], [0.0, 0.0, 51.2]], "symbols": "O Ca O O Ca O O Ca O O Ca O O Ca O O Ca O O Ca O O Ca O O Ca O O Ca O O Ca O O Ca O O Ca O O Ca O O Ca O O Ca O O Ca O O Ca O O Ca O O Ca O O Ca O O Ca O O Ca O O Ca O F Mg F F Mg F F Mg F F Mg F F Mg F F Mg F F Mg F F Mg F F Mg F F Mg F F Mg F F Mg F F Mg F F Mg F F Mg F F Mg F F Mg F F Mg F F Mg F F Mg F F Mg F F Mg F F Mg F F Mg F", "substrate_atoms": 72, "positions_from_the_learned_potential_A": [[-0.0, 6.54, 6.6], [-1.64, 4.9, 7.42], [-0.0, 6.54, 8.11], [-1.65, 4.91, 9.96], [-0.01, 6.55, 10.72], [-1.64, 4.91, 11.46], [-3.27, 3.27, 13.27], [-1.64, 4.91, 14.02], [-3.27, 3.27, 14.77], [-1.64, 4.91, 16.59], [-3.27, 3.27, 17.34], [-1.64, 4.91, 18.09], [-3.27, 3.27, 19.9], [-1.6, 4.89, 20.84], [-3.26, 3.28, 21.41], [-1.35, 4.65, 23.25], [-3.34, 3.4, 23.86], [-1.96, 5.31, 24.45], [-3.28, 6.54, 6.6], [-1.64, 8.18, 7.42], [-3.27, 6.54, 8.11], [-1.65, 8.19, 9.96], [-3.28, 6.55, 10.72], [-4.91, 4.91, 11.46], [-3.27, 6.55, 13.27], [-1.64, 8.18, 14.02], [-3.27, 6.55, 14.77], [-1.64, 8.18, 16.59], [-3.27, 6.55, 17.34], [-1.64, 8.18, 18.09], [-3.27, 6.55, 19.9], [-1.63, 8.18, 20.42], [-3.22, 6.51, 21.41], [-1.88, 8.32, 24.68], [-3.67, 6.84, 24.91], [-5.7, 6.0, 25.71], [-3.28, 9.81, 6.6], [-4.91, 8.18, 7.42], [-3.27, 9.81, 8.11], [1.62, 1.64, 9.96], [3.26, 3.27, 10.72], [1.64, 1.64, 11.46], [0.0, 0.0, 13.27], [-4.91, 8.18, 14.02], [0.0, 0.0, 14.77], [-4.91, 8.18, 16.59], [0.0, 0.0, 17.34], [-4.91, 8.18, 18.09], [0.0, 0.0, 19.9], [-4.89, 8.16, 20.8], [-3.27, 9.82, 21.4], [-4.67, 7.87, 23.13], [-0.15, 0.17, 23.76], [1.34, 2.02, 24.33], [-0.0, 3.26, 6.6], [1.63, 4.9, 7.42], [-0.0, 3.27, 8.11], [1.62, 4.91, 9.96], [-0.01, 3.27, 10.72], [-1.64, 1.64, 11.46], [0.0, 3.27, 13.27], [1.64, 4.91, 14.02], [0.0, 3.27, 14.77], [1.64, 4.91, 16.59], [0.0, 3.27, 17.34], [1.64, 4.91, 18.09], [0.0, 3.27, 19.9], [-1.64, 1.64, 20.42], [0.04, 3.25, 21.41], [-1.74, 1.79, 24.32], [-0.24, 3.6, 25.06], [-2.09, 2.34, 25.67], [-1.08, 2.38, 44.6], [-1.76, 3.89, 43.64], [0.09, 3.56, 42.79], [-2.68, 2.96, 42.2], [1.01, 4.48, 41.32], [-0.73, 4.92, 40.44], [-1.27, 2.19, 39.93], [-1.71, 3.94, 39.05], [0.02, 3.49, 38.16], [-2.7, 2.94, 37.67], [1.01, 4.48, 36.78], [-0.72, 4.93, 35.9], [-1.27, 2.2, 35.41], [-1.71, 3.94, 34.52], [0.02, 3.49, 33.63], [-2.7, 2.94, 33.15], [1.01, 4.48, 32.26], [-0.73, 4.9, 31.42], [-1.28, 2.15, 30.81], [-1.69, 3.93, 30.02], [0.11, 3.57, 29.17], [-2.64, 3.07, 28.49], [1.04, 4.57, 27.69], [-0.83, 4.84, 27.06], [-3.26, 4.56, 44.6], [-3.94, 6.07, 43.64], [-2.09, 5.74, 42.79], [-4.87, 5.14, 42.2], [-1.17, 6.66, 41.32], [-2.91, 7.1, 40.44], [-3.45, 4.38, 39.93], [-3.9, 6.12, 39.05], [-2.16, 5.67, 38.16], [-4.89, 5.12, 37.67], [-1.17, 6.66, 36.78], [-2.91, 7.11, 35.9], [-3.45, 4.38, 35.41], [-3.9, 6.12, 34.52], [-2.16, 5.67, 33.63], [-4.89, 5.12, 33.15], [-1.17, 6.66, 32.26], [-2.94, 7.1, 31.39], [-3.49, 4.34, 30.84], [-3.92, 6.13, 29.98], [-2.12, 5.71, 29.29], [-4.79, 5.17, 28.47], [-1.24, 6.56, 27.87], [-2.91, 6.94, 27.0], [-5.45, 6.75, 44.6], [0.42, 1.71, 43.64], [-4.28, 7.92, 42.79], [-0.5, 0.78, 42.2], [-3.35, 8.84, 41.32], [1.45, 2.74, 40.44], [-5.64, 6.56, 39.93], [0.47, 1.75, 39.05], [-4.34, 7.85, 38.16], [-0.52, 0.76, 37.67], [-3.35, 8.85, 36.78], [1.46, 2.75, 35.9], [-5.63, 6.57, 35.41], [0.47, 1.75, 34.52], [-4.34, 7.85, 33.63], [-0.52, 0.76, 33.15], [-3.35, 8.85, 32.26], [1.45, 2.73, 31.38], [-5.67, 6.56, 30.81], [0.51, 1.78, 29.93], [-4.28, 7.92, 29.08], [-0.39, 0.88, 28.39], [-3.34, 8.85, 27.55], [1.39, 2.89, 26.79]], "relaxed_positions_A": [[-0.0, 6.54, 6.6], [-1.64, 4.9, 7.42], [-0.0, 6.54, 8.11], [-1.65, 4.91, 9.96], [-0.01, 6.55, 10.72], [-1.64, 4.91, 11.46], [-3.27, 3.27, 13.27], [-1.64, 4.91, 14.02], [-3.27, 3.27, 14.77], [-1.64, 4.91, 16.59], [-3.27, 3.27, 17.34], [-1.64, 4.91, 18.09], [-3.27, 3.27, 19.9], [-1.62, 4.9, 20.88], [-3.3, 3.31, 21.41], [-1.34, 4.64, 23.24], [-3.35, 3.4, 23.86], [-1.96, 5.29, 24.43], [-3.28, 6.54, 6.6], [-1.64, 8.18, 7.42], [-3.27, 6.54, 8.11], [-1.65, 8.19, 9.96], [-3.28, 6.55, 10.72], [-4.91, 4.91, 11.46], [-3.27, 6.55, 13.27], [-1.64, 8.18, 14.02], [-3.27, 6.55, 14.77], [-1.64, 8.18, 16.59], [-3.27, 6.55, 17.34], [-1.64, 8.18, 18.09], [-3.27, 6.55, 19.9], [-1.64, 8.18, 20.42], [-3.25, 6.52, 21.4], [-1.87, 8.31, 24.65], [-3.66, 6.83, 24.9], [-5.7, 5.98, 25.68], [-3.28, 9.81, 6.6], [-4.91, 8.18, 7.42], [-3.27, 9.81, 8.11], [1.62, 1.64, 9.96], [3.26, 3.27, 10.72], [1.64, 1.64, 11.46], [0.0, 0.0, 13.27], [-4.91, 8.18, 14.02], [0.0, 0.0, 14.77], [-4.91, 8.18, 16.59], [0.0, 0.0, 17.34], [-4.91, 8.18, 18.09], [0.0, 0.0, 19.9], [-4.9, 8.17, 20.83], [-3.32, 9.85, 21.39], [-4.66, 7.87, 23.12], [-0.16, 0.17, 23.76], [1.34, 2.01, 24.32], [-0.0, 3.26, 6.6], [1.63, 4.9, 7.42], [-0.0, 3.27, 8.11], [1.62, 4.91, 9.96], [-0.01, 3.27, 10.72], [-1.64, 1.64, 11.46], [0.0, 3.27, 13.27], [1.64, 4.91, 14.02], [0.0, 3.27, 14.77], [1.64, 4.91, 16.59], [0.0, 3.27, 17.34], [1.64, 4.91, 18.09], [0.0, 3.27, 19.9], [-1.64, 1.64, 20.42], [0.01, 3.26, 21.41], [-1.74, 1.8, 24.34], [-0.25, 3.59, 25.06], [-2.12, 2.34, 25.69], [-1.08, 2.39, 44.59], [-1.75, 3.89, 43.62], [0.09, 3.56, 42.77], [-2.68, 2.97, 42.18], [1.02, 4.48, 41.31], [-0.73, 4.92, 40.43], [-1.27, 2.2, 39.92], [-1.71, 3.94, 39.03], [0.03, 3.49, 38.14], [-2.7, 2.95, 37.65], [1.02, 4.49, 36.77], [-0.72, 4.93, 35.88], [-1.26, 2.21, 35.39], [-1.71, 3.94, 34.51], [0.03, 3.49, 33.62], [-2.7, 2.95, 33.13], [1.02, 4.49, 32.24], [-0.73, 4.9, 31.4], [-1.28, 2.16, 30.79], [-1.68, 3.94, 29.99], [0.12, 3.58, 29.16], [-2.64, 3.07, 28.48], [1.04, 4.57, 27.67], [-0.84, 4.82, 27.06], [-3.26, 4.57, 44.59], [-3.94, 6.08, 43.62], [-2.09, 5.74, 42.77], [-4.86, 5.15, 42.18], [-1.16, 6.67, 41.31], [-2.91, 7.11, 40.43], [-3.45, 4.38, 39.92], [-3.89, 6.12, 39.03], [-2.16, 5.67, 38.14], [-4.88, 5.13, 37.65], [-1.16, 6.67, 36.77], [-2.9, 7.12, 35.88], [-3.45, 4.39, 35.39], [-3.89, 6.12, 34.51], [-2.16, 5.67, 33.62], [-4.88, 5.13, 33.13], [-1.16, 6.67, 32.24], [-2.93, 7.11, 31.38], [-3.48, 4.35, 30.82], [-3.91, 6.14, 29.96], [-2.11, 5.72, 29.28], [-4.79, 5.17, 28.46], [-1.23, 6.56, 27.84], [-2.92, 6.94, 26.99], [-5.44, 6.75, 44.59], [0.43, 1.71, 43.62], [-4.27, 7.92, 42.77], [-0.5, 0.79, 42.18], [-3.35, 8.85, 41.31], [1.46, 2.74, 40.43], [-5.63, 6.56, 39.92], [0.47, 1.76, 39.03], [-4.34, 7.85, 38.14], [-0.52, 0.76, 37.65], [-3.35, 8.85, 36.77], [1.46, 2.75, 35.88], [-5.63, 6.57, 35.39], [0.47, 1.76, 34.51], [-4.34, 7.85, 33.62], [-0.52, 0.76, 33.13], [-3.35, 8.85, 32.24], [1.46, 2.73, 31.37], [-5.66, 6.56, 30.8], [0.51, 1.79, 29.91], [-4.28, 7.93, 29.06], [-0.39, 0.88, 28.38], [-3.34, 8.85, 27.53], [1.4, 2.89, 26.78]], "largest_force_eV_per_A": 0.014}, "notes_on_the_results": {"warnings": ["The interface has rearranged, moving an atom of O in CaO₂ by 1.6 Å. The work includes that, and another search could end elsewhere."]}, "run_times": ["structure search with the learned potential PET-MAD and D3 (144 atoms): 315 s on 16 vCPUs (AMD EPYC).", "r²SCAN+rVV10 potentials and edges of a bulk crystal in our DFT code, 2 runs (3 to 6 atoms): 3 to 4 s each on 16 vCPUs (AMD EPYC).", "HSE06 band edges of a bulk crystal in our DFT code, 2 runs (3 to 6 atoms): 5 to 6 s each on 16 vCPUs (AMD EPYC, Intel Xeon).", "r²SCAN+rVV10 relaxation of a slab in our DFT code, 3 runs (72 to 144 atoms): 85 to 342 s each on 16 vCPUs (AMD EPYC, Intel Xeon).", "r²SCAN+rVV10 single point of a slab in our DFT code, 3 runs (72 to 144 atoms): 21 to 135 s each on 16 vCPUs (AMD EPYC, Intel Xeon)."]}